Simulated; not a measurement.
{"subject": "a clean grain boundary", "material": "TiN (rock salt)", "boundary": "Σ29 (730)[001] symmetric tilt boundary", "method": "Plane-wave PAW DFT in our DFT code, at 0 K, without vibrations or spin–orbit coupling. The cell is a periodic bicrystal of 188 atoms, with two equivalent boundaries about 14 Å apart. r²SCAN relaxed its atoms (to 0.01 eV/Å, from a shaken start in place of the program's test for saddles) and its third vector, with the other two held at r²SCAN's bulk lattice. The boundary's energy is the bicrystal's excess over the perfect crystal, on the same k-points in the plane. The work of separation is the energy to part one boundary into two faces in the same repeat, so it has no plastic work and no larger reconstruction. The faces are as the cut leaves them, and may keep part of the boundary. r²SCAN relaxed the faces on a coarser mesh, and their energy is on the bicrystal's. The values in PBEsol and RPBE are single points on r²SCAN's structures, scaled evenly to each method's own bulk volume. The bicrystal's mesh has 56 k-points, a Gaussian smearing of 0.15 eV is extrapolated to none, and the smooth cutoff's middle is 510 eV in r²SCAN, 480 eV in PBEsol and 480 eV in RPBE. The search for lower electronic states was on for these energies.", "search": "Potentials only proposed the structures. 1,768 trials, many with annealing, varied the grains' slide and the boundary's number of atoms, in one coincidence cell alone, at the crystal's own composition. Most ran on the learned potential NEP89, and the learned potential PET-MAD ranked the best. The first two searches, which were independent, ended on the same energy. r²SCAN relaxed 3 candidates, and this is the lowest that ended soundly, or the simplest within 0.003 J/m² plus 0.7% of it. The cut is the weakest that the potential found among 133 flat and wavy ones.", "lab_check": "Our energies of conducting compounds' boundaries have no lab check, as we found no usable measurement.", "our_tests": "These are of samples from all our crystals. Of 62 boundaries searched again, about three times as long and from other seeds, 4 fell by 3 to 5% in energy and no other by over 1%. In 30, grains 1.7 times as thick changed the energy by 1.3% on average (at most 6.5%), and the excess volume by 0.03 Å (10% of its mean). Relaxing 13 again, with no symmetry and the program's own tolerances and test for saddles, left 12 within 0.5%, while one grain of the other transformed. On six, VASP's r²SCAN was within 3% of our DFT code's in the work of separation, and in the energy within 4%, or 0.003 J/m² for a twin of 0.02.", "doubts": ["Its work of separation is an upper bound, as a larger repeat or a further search may find a weaker cut."], "geometry": {"relation": "The upper grain is the lower one turned by 180° about the boundary's normal.", "disorientation_deg": 43.6, "lower_grain's_directions": {"x": "[001]", "y": "[3-70]"}, "r²SCAN_lattice_constants_A": [4.232, 4.232, 4.232], "in_series": ["symmetric tilt about [001], at 46.4° (the tilt angle, which is 0° on (100))"]}, "boundary_energy_J_m2": {"r²SCAN": 1.978, "PBEsol": 2.097, "RPBE": 1.6}, "work_of_separation_J_m2": {"r²SCAN": 2.17, "PBEsol": 2.14, "RPBE": 1.42}, "agreement": "The methods agree on the sign of the boundary's energy, and span 25% of r²SCAN's value. The methods agree on the sign of the work of separation, and span 35% of r²SCAN's value.", "r²SCAN_plain_faces": {"about": "r²SCAN relaxed the perfect crystal's slab, 14 Å thick or more and in its smallest repeat, at the flat cut on this plane that the potential found weakest. Where the grains' planes differ, it's the mean of their two slabs. The work to those faces is the work of that cleaving less the boundary's energy.", "work_of_cleaving_the_perfect_crystal_J_m2": 4.36, "work_of_separation_to_those_faces_J_m2": 2.38}, "r²SCAN_form": {"about": "A bond joins unlike atoms within 2.64 Å, so any between like atoms go uncounted. An atom is disturbed if its nearest shells, of twelve or more atoms, lie, as a root mean square, over a tenth of the shortest bond from their places in either grain. A hole's radius is the distance from its middle to the nearest nucleus. Counts are for one boundary.", "excess_volume_A3_per_A2": 0.81, "repeat_in_coincidence_cells": 1, "repeat's_area_A2": 68.2, "the_boundary's_plane_is": "a glide plane", "disturbed_atoms_per_nm2": 58.6, "net_bonds_missing_per_nm2": 17.6, "bonds_cut_in_separation_per_nm2": 11.7, "shortest_distances_A": {"bicrystal": {"N–N": 2.8, "N–Ti": 1.97, "Ti–Ti": 2.82}, "bulk": {"N–N": 2.99, "N–Ti": 2.12, "Ti–Ti": 2.99}}, "roomiest_hole's_radius_A": {"bicrystal": 2.31, "bulk": 1.83}}, "r²SCAN_sites": {"about": "The 12 most disturbed of the boundary's unlike sites, and then the bulk's.", "columns": ["element", "height_over_the_boundary_A", "in_each_repeat", "bonds", "shortest_bond_A", "mean_bond_A", "voronoi_volume_A3", "bader_charge_e"], "rows": [["Ti", 0.59, 2, 5, 2.03, 2.11, 11.6, 1.7], ["N", 0.63, 2, 5, 2.02, 2.08, 11.3, -1.75], ["Ti", 0.64, 2, 5, 1.98, 2.09, 11.0, 1.71], ["N", 0.6, 2, 5, 2.02, 2.07, 10.8, -1.73], ["Ti", 0.37, 2, 5, 1.98, 2.08, 11.9, 1.82], ["N", 0.22, 2, 5, 2.03, 2.11, 13.1, -1.77], ["Ti", 2.18, 2, 5, 1.97, 2.07, 10.4, 1.63], ["Ti", 2.49, 2, 5, 1.98, 2.07, 11.7, 1.77], ["N", 2.15, 2, 5, 2.02, 2.08, 10.5, -1.69], ["N", 2.42, 2, 5, 1.98, 2.09, 12.3, -1.75], ["Ti", 3.69, 2, 5, 2.0, 2.09, 12.0, 1.73], ["N", 3.59, 2, 5, 2.06, 2.1, 12.3, -1.75], ["Ti", "bulk", null, 6, 2.12, 2.12, 9.5, 1.83], ["N", "bulk", null, 6, 2.12, 2.12, 9.5, -1.83]]}, "r²SCAN_other_forms": [{"repeat_in_coincidence_cells": 1, "boundary_energy_J_m2": 2.014, "excess_volume_A3_per_A2": 0.81}, {"repeat_in_coincidence_cells": 1, "boundary_energy_J_m2": 2.072, "excess_volume_A3_per_A2": 0.95}], "r²SCAN_structure": {"about": "The relaxed bicrystal, in Cartesian Å. One boundary lies at z = 13.87, and the other at about 0.", "cell": [[4.232, 0.0, 0.0], [0.0, 16.116, 0.0], [0.0, 0.0, 27.733]], "atoms": ["N 1.06 11.36 0.22", "Ti 3.17 11.40 0.37", "Ti 3.17 5.16 0.59", "N 3.17 0.13 0.60", "N 1.06 5.16 0.63", "Ti 1.06 0.10 0.64", "Ti 1.06 9.40 1.03", "N 3.17 9.43 1.09", "Ti 3.17 14.26 1.19", "N 1.06 14.23 1.28", "N 3.17 12.29 2.14", "N 1.06 7.65 2.15", "Ti 3.17 7.66 2.18", "Ti 1.06 12.30 2.19", "N 1.06 0.95 2.42", "Ti 3.17 0.83 2.49", "Ti 1.06 5.63 2.59", "N 3.17 5.67 2.70", "N 1.06 10.38 3.06", "Ti 3.17 10.36 3.07", "N 3.17 15.11 3.24", "Ti 1.06 15.07 3.30", "N 1.06 3.80 3.59", "Ti 3.17 3.84 3.69", "N 3.17 8.47 3.98", "Ti 1.06 8.48 4.00", "Ti 3.17 13.17 4.07", "N 1.06 13.15 4.13", "Ti 1.06 1.86 4.26", "N 3.17 1.84 4.37", "Ti 3.17 6.52 4.76", "N 1.06 6.52 4.77", "N 3.17 11.24 4.99", "Ti 1.06 11.26 5.04", "N 1.06 15.97 5.18", "Ti 3.17 16.00 5.20", "N 3.17 4.59 5.55", "Ti 1.06 4.61 5.56", "Ti 3.17 9.29 5.87", "N 1.06 9.31 5.91", "N 3.17 14.02 6.04", "Ti 1.06 14.00 6.07", "N 1.06 2.64 6.32", "Ti 3.17 2.63 6.34", "N 3.17 7.36 6.71", "Ti 1.06 7.38 6.78", "N 1.06 12.09 6.93", "Ti 3.17 12.09 6.93", "Ti 1.06 0.68 7.08", "N 3.17 0.69 7.16", "Ti 3.17 5.43 7.52", "N 1.06 5.42 7.55", "Ti 1.06 10.17 7.80", "N 3.17 10.15 7.83", "N 1.06 14.86 7.96", "Ti 3.17 14.88 7.99", "Ti 1.06 3.45 8.31", "N 3.17 3.47 8.32", "Ti 3.17 8.18 8.66", "N 1.06 8.21 8.69", "Ti 1.06 12.92 8.83", "N 3.17 12.93 8.87", "N 1.06 1.53 9.09", "Ti 3.17 1.54 9.10", "N 3.17 6.22 9.50", "Ti 1.06 6.20 9.61", "N 1.06 11.03 9.74", "Ti 3.17 11.01 9.80", "Ti 1.06 15.70 9.87", "N 3.17 15.70 9.89", "Ti 3.17 4.22 10.17", "N 1.06 4.26 10.28", "Ti 1.06 9.10 10.57", "N 3.17 9.06 10.62", "Ti 3.17 13.81 10.80", "N 1.06 13.79 10.81", "N 3.17 2.39 11.17", "Ti 1.06 2.43 11.28", "Ti 3.17 7.23 11.37", "N 1.06 7.11 11.45", "Ti 1.06 11.87 11.68", "Ti 3.17 0.40 11.68", "N 1.06 0.41 11.72", "N 3.17 11.88 11.73", "N 1.06 9.94 12.59", "Ti 3.17 9.92 12.67", "N 3.17 14.75 12.78", "Ti 1.06 14.77 12.84", "Ti 1.06 7.95 13.23", "N 1.06 2.90 13.24", "N 3.17 7.93 13.27", "Ti 3.17 2.90 13.28", "Ti 3.17 12.77 13.50", "N 1.06 12.81 13.64", "N 3.17 4.75 14.09", "Ti 1.06 4.71 14.23", "Ti 1.06 10.96 14.45", "N 1.06 15.99 14.46", "N 3.17 10.96 14.49", "Ti 3.17 16.01 14.50", "Ti 3.17 6.71 14.90", "N 1.06 6.69 14.95", "Ti 1.06 1.86 15.06", "N 3.17 1.88 15.15", "N 1.06 3.82 16.01", "N 3.17 8.46 16.02", "Ti 1.06 8.46 16.05", "Ti 3.17 3.81 16.05", "N 3.17 15.16 16.29", "Ti 1.06 15.29 16.36", "Ti 3.17 10.49 16.46", "N 1.06 10.45 16.57", "N 3.17 5.73 16.93", "Ti 1.06 5.75 16.93", "N 1.06 1.01 17.11", "Ti 3.17 1.04 17.17", "N 3.17 12.31 17.46", "Ti 1.06 12.28 17.56", "N 1.06 7.64 17.84", "Ti 3.17 7.64 17.86", "Ti 1.06 2.95 17.93", "N 3.17 2.97 17.99", "Ti 3.17 14.26 18.13", "N 1.06 14.28 18.23", "Ti 1.06 9.60 18.63", "N 3.17 9.59 18.64", "N 1.06 4.87 18.86", "Ti 3.17 4.86 18.91", "N 3.17 0.15 19.05", "Ti 1.06 0.12 19.07", "N 1.06 11.53 19.42", "Ti 3.17 11.51 19.42", "Ti 1.06 6.83 19.74", "N 3.17 6.80 19.77", "N 1.06 2.10 19.90", "Ti 3.17 2.11 19.94", "N 3.17 13.48 20.18", "Ti 1.06 13.49 20.21", "N 1.06 8.75 20.58", "Ti 3.17 8.74 20.65", "N 3.17 4.03 20.80", "Ti 1.06 4.03 20.80", "Ti 3.17 15.44 20.95", "N 1.06 15.42 21.02", "Ti 1.06 10.69 21.39", "N 3.17 10.70 21.42", "Ti 3.17 5.94 21.66", "N 1.06 5.96 21.70", "N 3.17 1.26 21.83", "Ti 1.06 1.23 21.86", "Ti 3.17 12.67 22.18", "N 1.06 12.64 22.18", "Ti 1.06 7.94 22.53", "N 3.17 7.91 22.55", "Ti 3.17 3.20 22.69", "N 1.06 3.19 22.74", "N 3.17 14.58 22.96", "Ti 1.06 14.58 22.97", "N 1.06 9.90 23.37", "Ti 3.17 9.92 23.47", "N 3.17 5.09 23.61", "Ti 1.06 5.11 23.67", "Ti 3.17 0.42 23.74", "N 1.06 0.41 23.75", "Ti 1.06 11.89 24.04", "N 3.17 11.86 24.14", "Ti 3.17 7.01 24.43", "N 1.06 7.05 24.49", "Ti 1.06 2.31 24.67", "N 3.17 2.32 24.67", "N 1.06 13.73 25.03", "Ti 3.17 13.69 25.14", "Ti 1.06 8.88 25.24", "N 3.17 9.01 25.31", "Ti 3.17 4.24 25.54", "Ti 1.06 15.72 25.55", "N 3.17 15.71 25.58", "N 1.06 4.23 25.59", "N 3.17 6.18 26.45", "Ti 1.06 6.20 26.54", "N 1.06 1.37 26.65", "Ti 3.17 1.35 26.70", "Ti 3.17 8.16 27.10", "N 3.17 13.22 27.11", "N 1.06 8.19 27.14", "Ti 1.06 13.22 27.14", "Ti 1.06 3.35 27.37", "N 3.17 3.30 27.51"]}, "run_times": ["search for the boundary's low forms, on the learned potential NEP89 (in LAMMPS) and the learned potential PET-MAD, 2 runs: 1,886 to 1,952 s each on 16 vCPUs (AMD EPYC).", "r²SCAN relaxation of the bulk, in our DFT code (2 atoms): 16 s on 16 vCPUs (AMD EPYC).", "r²SCAN relaxation of one form of the boundary, with single points of it and of the perfect crystal, in our DFT code, 3 runs (184 to 204 atoms): 416 to 583 s each on 32 vCPUs (AMD EPYC, AMD EPYC 9755, Intel Xeon).", "r²SCAN single points of the bicrystal and the perfect crystal, in our DFT code, 2 runs (184 to 188 atoms): 1,042 to 3,944 s each on 32 vCPUs (Intel Xeon).", "search for the weakest cut, on the learned potential PET-MAD (188 atoms): 164 s on 16 vCPUs (AMD EPYC).", "r²SCAN relaxation and single point of the cleaved cell, in our DFT code, 2 runs (102 to 188 atoms): 621 to 2,410 s each on 32 vCPUs (Intel Xeon).", "PBEsol relaxation of the bulk, in our DFT code (2 atoms): 14 s on 16 vCPUs (AMD EPYC).", "PBEsol single points of the bicrystal and the perfect crystal, in our DFT code (188 atoms): 613 s on 32 vCPUs (Intel Xeon).", "PBEsol single point of the cleaved cell, in our DFT code (188 atoms): 2,547 s on 32 vCPUs (AMD EPYC 9755).", "RPBE relaxation of the bulk, in our DFT code (2 atoms): 17 s on 16 vCPUs (AMD EPYC).", "RPBE single points of the bicrystal and the perfect crystal, in our DFT code (188 atoms): 707 s on 32 vCPUs (Intel Xeon).", "RPBE single point of the cleaved cell, in our DFT code (188 atoms): 1,723 s on 32 vCPUs (Intel Xeon).", "r²SCAN single points of the bicrystal and the perfect crystal, in our DFT code, in which at least one calculation stopped for want of memory: 2,410 s on 32 vCPUs (AMD EPYC 9755).", "r²SCAN single points of the bicrystal and the perfect crystal, in our DFT code (204 atoms): 107 s on one H100.", "search for the perfect crystal's weakest flat cut, on the learned potential PET-MAD (102 atoms): 40 s on 8 vCPUs (Intel Xeon)."]}